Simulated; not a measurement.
{"property": "nucleation of a metal on a surface: a small cluster, flat against heaped", "metal": "Re", "atoms": 3, "substrate": "bare β-Mo₂N(001)", "series": ["Re clusters on bare β-Mo₂N(001), by the number of atoms", "Clusters of 3 atoms on bare β-Mo₂N(001), by the metal", "Clusters of 3 Re atoms, by the substrate"], "slab": "The slab was cut from the bulk crystal, with 4 atomic layers. The lowest 2 are held at the bulk's places. Its cell has 96 atoms. In r²SCAN+rVV10 this slab is slightly lower with weak magnetic moments, which may be an artefact of the functional.", "method": "Plane-wave PAW DFT, with a dipole correction, a 3×3 k-mesh and 0.15 eV of Gaussian smearing, from which the energies are extrapolated to none. PBEsol (cutoff 510 eV) chose the structures. r²SCAN+rVV10 (510 eV) and RPBE (510 eV) relaxed those again wherever they give a value, with no wider search. All are on r²SCAN+rVV10's lattice. In the DFT code each final energy had a search for lower electronic states with collinear spins, which doesn't try every magnetic order. There is no spin–orbit, zero-point or thermal term, and no vibrations were calculated. The free atom is in each method's lowest state, which needn't be the real atom's.", "search": "The learned potentials PET-MAD-S v1.6.0 and PET-OMat-S v1.0.0 (with D3) and a third one relaxed 370 random, grown and altered starts, and any that split or came within 4.3 Å of its periodic image was dropped. PBEsol at 450 eV on a 2×2 k-mesh shifted off Γ began to relax 16 of their low structures, and went on with 8, of which 3 had the full settings. A potential also chose some of the relaxations' steps, but every structure here ends on DFT's own forces (at most 0.06 eV/Å, or 0.08 in the other relaxed methods).", "definitions": "A cluster is heaped if an atom sits on top of others, or stands over 1.2 Å above one and clearly further from the slab, so an upright one counts. Any other is called flat, and can be tilted, puckered or even three-dimensional. Either may be a saddle. One under which a bond of the slab has parted counts apart, as reacted. Reactions, alloying and defects weren't searched for. But for their difference, the energies are of the lower of flat and heaped, and a positive binding is a gain.", "known_errors": "This method missed our own marks against measurements. In r²SCAN+rVV10, dimers' binding on metals had a median error of 47% (0.09 eV; always guessing the measured median gives 34%), too strong in 6 of 14, with the right sign in 10 of 11 changes over 0.1 eV. Lone atoms' binding, nearly all on metals, had a median error of 26% (0.53 eV; always guessing the measured median gives 15%), too strong in 21 of 26, with the right sign in 48 of 62 changes over 0.1 eV. Whether the flat cluster of six is the lower gave the observed wetting in 50 of 59 pairs, and wrongly said 'wets' in 9 and 'does not wet' in 0, while guessing that metals alone are wetted gets 50. No nitride, silica or passivated face was among these. A search of twice the effort from another seed, on 25 random pairs of this sort, ended over 0.1 eV lower for 8 of 129 structures and as much higher for 1 (by at most 1.2 eV, or 11% of that one's binding against free atoms). It found 6 forms that the first hadn't, and missed 3. With a denser mesh (and a metal one layer thicker) or a wider sheet, the binding per atom of 12 clusters of four against free atoms moved by at most 0.09 eV (2%). Heaped less flat moved by at most 0.11 eV (10% of its mean size), but for one case whose new search missed the lowest heap, by 2.0 eV.", "doubts": ["Some of these results are doubtful; see the notes after them."], "energies_eV": {"heaped less flat, for the whole cluster (positive if flat is lower)": {"PBEsol": 1.8, "r²SCAN+rVV10": 1.49, "RPBE": 1.16}, "binding per atom, against lone adatoms": {"PBEsol": 0.66, "r²SCAN+rVV10": 0.66, "RPBE": 0.63}, "binding of the last atom, against a lone adatom": {"PBEsol": 1.43, "r²SCAN+rVV10": 1.33}, "energy per atom over the bulk metal": {"PBEsol": 2.1, "r²SCAN+rVV10": 2.17, "RPBE": 2.13}, "binding per atom, against free atoms": {"PBEsol": 6.69, "r²SCAN+rVV10": 5.78, "RPBE": 4.92}}, "agreement_on_the_sign": {"heaped less flat, for the whole cluster (positive if flat is lower)": "all 3 methods agree", "binding per atom, against lone adatoms": "all 3 methods agree"}, "changes_of_form": ["Of the heaped structures that PBEsol followed, 3 became flat. So the one that is given may be barely stable, or a saddle."], "reacted_over_the_lowest_intact_in_PBEsol_eV": -1.72, "structures_in_PBEsol": {"surface_cell_ang": [[12.01, 0.0], [0.0, 12.01]], "flat": {"shape": "planar", "raised_atoms": 0, "distances_between_neighbours_ang": [2.46, 2.46], "each_atom's_nearest_in_the_slab_ang": ["Mo 2.46, Mo 2.47, Mo 2.66, Mo 2.71", "N 1.93", "Mo 2.45, Mo 2.47, Mo 2.66, Mo 2.72"], "heights_over_the_clean_slab's_highest_atom_but_H_ang": [1.17, 1.58, 1.17], "largest_move_of_a_slab_atom_but_H_ang": 0.37, "bader_charge_e": -0.64, "atoms'_Hirshfeld_moments_muB": [0.0, 0.0, 0.0], "moment_of_the_cell_muB": 0.0, "work_function_eV": 4.28, "binding_within_the_cluster_lifted_off_and_frozen_eV": 6.49, "binding_of_that_frozen_cluster_to_the_slab_eV": 13.57, "distance_to_its_periodic_image_ang": 9.6, "atoms_from_its_middle_ang": ["Re -1.04 1.72 -0.14", "Re -0.68 -0.68 0.27", "Re 1.72 -1.04 -0.13"], "nearest_slab_atoms_ang": ["N -1.21 -1.21 -1.51", "Mo 0.70 0.70 -1.53", "Mo -2.62 0.47 -1.58", "Mo 0.47 -2.61 -1.58", "Mo -2.55 3.39 -1.56", "Mo 3.39 -2.55 -1.56", "Mo 0.41 3.49 -1.59", "Mo 3.49 0.41 -1.59", "Mo -1.08 1.97 -3.37", "Mo 1.97 -1.08 -3.37", "N -4.16 1.99 -1.36", "N 1.99 -4.16 -1.36", "Mo -2.67 -2.67 -1.58"]}, "heaped": {"shape": "planar", "raised_atoms": 1, "distances_between_neighbours_ang": [2.31, 2.31, 2.99], "each_atom's_nearest_in_the_slab_ang": ["Mo 3.64", "Mo 2.40, Mo 2.57, Mo 2.73", "Mo 2.40, Mo 2.57, Mo 2.73"], "heights_over_the_clean_slab's_highest_atom_but_H_ang": [3.01, 1.26, 1.26], "largest_move_of_a_slab_atom_but_H_ang": 0.39, "bader_charge_e": -0.51, "atoms'_Hirshfeld_moments_muB": [0.8, 0.0, 0.0], "moment_of_the_cell_muB": 0.7, "work_function_eV": 4.05, "binding_within_the_cluster_lifted_off_and_frozen_eV": 8.21, "binding_of_that_frozen_cluster_to_the_slab_eV": 10.04, "distance_to_its_periodic_image_ang": 10.1, "atoms_from_its_middle_ang": ["Re 0.09 -0.09 1.17", "Re -1.10 -1.01 -0.58", "Re 1.01 1.10 -0.58"], "nearest_slab_atoms_ang": ["Mo -0.22 0.22 -2.44", "Mo 2.84 0.05 -2.07", "Mo -0.05 -2.84 -2.07", "Mo -0.01 3.13 -2.09", "Mo -3.13 0.01 -2.09", "Mo 2.84 2.97 -2.09", "Mo -2.97 -2.84 -2.09", "N 1.68 -1.69 -1.90", "N -1.72 1.72 -2.12"]}, "reacted": {"shape": "planar", "distances_between_neighbours_ang": [2.45, 2.45, 2.92], "each_atom's_nearest_in_the_slab_ang": ["N 1.96", "Mo 2.81, Mo 2.81, Mo 2.89", "N 1.96"], "heights_over_the_clean_slab's_highest_atom_but_H_ang": [1.12, 1.71, 1.12], "slab_bonds_parted": {"Mo–N": 6}, "largest_move_of_a_slab_atom_but_H_ang": 1.66, "bader_charge_e": -0.06, "atoms'_Hirshfeld_moments_muB": [0.0, 0.6, 0.0], "moment_of_the_cell_muB": 0.9, "work_function_eV": 4.22, "distance_to_its_periodic_image_ang": 9.7, "atoms_from_its_middle_ang": ["Re -1.47 0.59 -0.20", "Re 0.88 0.88 0.39", "Re 0.59 -1.47 -0.20"], "nearest_slab_atoms_ang": ["N -3.41 0.86 -0.21", "N 0.87 -3.41 -0.21", "Mo -0.76 -0.76 -2.07", "Mo -0.47 2.40 -1.55", "Mo 2.40 -0.47 -1.55", "Mo 2.33 2.33 -1.64", "Mo -3.71 -0.68 -1.54", "Mo -0.68 -3.71 -1.54", "Mo -3.72 2.22 -1.53", "Mo 2.22 -3.72 -1.53", "Mo -2.28 0.97 -3.45", "Mo 0.97 -2.28 -3.45"]}}, "lone_adatom": {"binding_against_the_free_atom_eV": {"PBEsol": 6.03, "r²SCAN+rVV10": 5.12, "RPBE": 4.29}, "in_PBEsol": {"each_atom's_nearest_in_the_slab_ang": ["Mo 2.47, Mo 2.47, Mo 2.52, Mo 2.52"], "heights_over_the_clean_slab's_highest_atom_but_H_ang": [1.04], "largest_move_of_a_slab_atom_but_H_ang": 0.12, "bader_charge_e": -0.48, "atoms'_Hirshfeld_moments_muB": [0.0], "moment_of_the_cell_muB": 0.0, "work_function_eV": 3.89}}, "free_atom's_unpaired_electrons": {"PBEsol": 5.0, "r²SCAN+rVV10": 5.0, "RPBE": 5.0}, "bulk_metal_cohesive_energy_eV": {"PBEsol": 8.79, "r²SCAN+rVV10": 7.96, "RPBE": 7.05}, "clean_slab_in_PBEsol": {"work_function_eV": 3.91}, "other_runs": "Those of the lone adatom, the clean slab and the other references are in this pair's record of two atoms, and each smaller cluster's in its own.", "notes_on_the_results": {"doubts": ["With 1, 2 and 3 Re a reacted structure lies lower in PBEsol, so the intact ones that the energies use are only metastable.", "The clean slab is magnetic in r²SCAN+rVV10, which may be an artefact, and the energies there include whatever of that magnetism the metal quenches."]}, "run_times": ["relaxations with a learned potential, and not DFT, 3 runs (99 atoms): 1 to 18 s each on one shared H100.", "search for a cluster's structures on the learned potential PET-MAD-S v1.6.0 (99 atoms): 574 s on 8 vCPUs (AMD EPYC).", "search for a cluster's structures on the learned potential PET-OMat-S v1.0.0 (99 atoms): 565 s on 8 vCPUs (AMD EPYC).", "PBEsol points of a first look at a cluster, in the DFT code, 6 runs (99 atoms): 133 to 289 s each on 16 vCPUs (AMD EPYC, AMD EPYC 9755, Intel Xeon, Intel Xeon 6975P-C).", "PBEsol points of a first look at a cluster (first steps chosen on PET-MAD-S v1.6.0, corrected to them), in the DFT code, 6 runs (99 atoms): 170 to 290 s each on 16 vCPUs (AMD EPYC, AMD EPYC 9755, Intel Xeon, Intel Xeon 6975P-C).", "PBEsol points of a first look at a cluster (first steps chosen on PET-OMat-S v1.0.0, corrected to them), in the DFT code, 4 runs (99 atoms): 128 to 335 s each on 16 vCPUs (AMD EPYC).", "PBEsol points that relax a cluster (first steps chosen on PET-OMat-S v1.0.0, corrected to them), in the DFT code (99 atoms): 217 s on 8 vCPUs (Intel Xeon).", "PBEsol points that relax a cluster, in the DFT code (99 atoms): 118 s on 8 vCPUs (AMD EPYC).", "PBEsol points that relax a cluster (first steps chosen on PET-MAD-S v1.6.0, corrected to them), in the DFT code (99 atoms): 185 s on 8 vCPUs (AMD EPYC).", "PBEsol points that relax a cluster (first steps chosen on PET-MAD-S v1.6.0, corrected to them), in the DFT code, 3 runs (99 atoms): 320 to 557 s each on 16 vCPUs (AMD EPYC).", "PBEsol points that relax a cluster (first steps chosen on PET-OMat-S v1.0.0, corrected to them), in the DFT code (99 atoms): 417 s on 16 vCPUs (Intel Xeon).", "PBEsol points that relax a cluster, in the DFT code (99 atoms): 1,152 s on 16 vCPUs (Intel Xeon).", "PBEsol points that relax a cluster, with the search for lower states (first steps chosen on PET-OMat-S v1.0.0, corrected to them), in the DFT code, 2 runs (99 atoms): 441 to 1,627 s each on 32 vCPUs (AMD EPYC, Intel Xeon).", "PBEsol points that relax a cluster, with the search for lower states, in the DFT code (99 atoms): 1,492 s on 32 vCPUs (Intel Xeon).", "r²SCAN+rVV10 points that relax a cluster, with the search for lower states (first steps chosen on PET-OMat-S v1.0.0, corrected to them), in the DFT code (99 atoms): 1,722 s on 32 vCPUs (AMD EPYC).", "RPBE points that relax a cluster, with the search for lower states (first steps chosen on PET-OMat-S v1.0.0, corrected to them), in the DFT code (99 atoms): 731 s on 32 vCPUs (AMD EPYC).", "PBEsol single points of a cluster lifted off its slab, with the search for lower states, in the DFT code, 2 runs (3 atoms): 48 to 63 s each on 8 vCPUs (AMD EPYC 9755).", "r²SCAN+rVV10 points that relax a cluster, with the search for lower states, in the DFT code (99 atoms): 2,760 s on 32 vCPUs (AMD EPYC).", "RPBE points that relax a cluster, with the search for lower states, in the DFT code (99 atoms): 583 s on 32 vCPUs (AMD EPYC)."]}